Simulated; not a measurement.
{"formula": "HfAl", "space_group": "Cmcm", "property": "orbital make-up of the electronic states", "method": {"name": "r²SCAN, with Löwdin's projections of the states", "program": "our DFT code", "known_error": "In our tests on 61 crystals, our DFT code and VASP agreed within 0.05 eV on a centre and 1 point on a share nine times in ten, but another choice of orbitals often changes a share by 10 to 60% of itself, and typically moves a centre by 0.1 eV, or by 0.3 for an early metal's d and 0.7 for a metal's p."}, "notes": ["Our DFT code projects the states on free atoms' orbitals, made orthogonal by Löwdin's method, and our own script averages over energy, so counts and shares are approximate.", "A shell's centre is the mean energy of the middle 80% of its filled states, over all its element's atoms, and its marks are the means around their 10% and 90% points. Its count includes its share of the bonds, so a formally empty shell has one too.", "Energies are from the Fermi level, and states are counted down to −17 eV. A shell may have gaps between its marks, so its centre is a mean and needn't be a level. Weight in a distant band can pull a mark far out, and the centre too.", "Densities of states are of both spins, and are converged to about 5%, except beside narrow peaks and in dips. Those at the Fermi level are averaged over about 0.1 eV, so beside a steep edge they take in its tail.", "The rest of the states lies in shells that aren't named, such as most elements' outer s, or in no orbital, as between the atoms. Most metals' empty p shells aren't projected on, so their neighbours' counts and shares take in part of that weight.", "These states are calculated without spin–orbit coupling, which would split Hf 5d.", "The remaining notes are on the crystal's structure and ground state.", "A crystal with this formula and space group has been made, but this one began from another, predicted structure, and needn't have the same arrangement of atoms."], "caution": "The crystal's structure or ground state is in some doubt; see the notes after the results.", "values": {"filled_shells": {"Hf 5d": {"electrons_per_atom": 3.1, "centre_eV": -1.71, "lower_mark_eV": -4.8, "upper_mark_eV": -0.3}, "Al 3p": {"electrons_per_atom": 2.3, "centre_eV": -2.89, "lower_mark_eV": -6.5, "upper_mark_eV": -0.8}}, "states_at_the_fermi_level_per_eV_per_atom": 0.51, "mean_states_per_eV_per_atom_in_ranges_from_the_fermi_level": {"−1.5 to 0 eV": 0.77, "−0.3 to 0 eV": 0.63, "0 to 0.3 eV": 0.41, "0 to 1.5 eV": 0.41}, "shares_at_the_fermi_level_percent": {"Hf 5d": 77, "Al 3p": 16, "the rest": 7}, "states_at_the_fermi_level_per_eV_per_atom_of_its_element": {"Hf 5d": 0.79, "Al 3p": 0.16}}, "structure": {"cell": {"a": 3.25, "b": 10.818, "c": 4.272}, "sites": [["Hf", "4c", 0, 0.1627, 0.25], ["Al", "4c", 0, 0.4298, 0.25]], "relaxed_in": "r²SCAN", "starting_structure": "a guess, made by putting other elements into a known structure and scaling its cell"}, "ground_state": {"method": "r²SCAN", "program": "our DFT code", "energy_above_hull_meV_per_atom": 20, "magnetic_order": "none"}, "notes_on_the_results": {"notes": ["Within 1.5 eV of the Fermi level the density of states, per eV and atom and averaged over about 0.1 eV, is highest (1.13) at −0.50 eV. It stays above half of that from −0.97 to −0.08 eV. Within 1.5 eV of the Fermi level it is lowest (0.34) at +0.40 eV.", "The remaining notes are on the crystal's structure and ground state.", "The crystal's relaxation moved far from the starting structure.", "Learned potentials relaxed some other structures of this formula and put them higher, and DFT didn't calculate them, so one may still be lower."]}, "run_times": {"this_property": ["Our DFT code, r²SCAN single point with density of states (4 atoms, 968 k-points, 6,615-point k-mesh for the density of states): 14 s on 16 vCPUs (AMD EPYC)."]}}